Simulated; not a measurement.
{"material": "P2/c InTaO₄(110) on F-43m LuNiSb(110)", "family": "junctions of semiconductors and insulators", "design": {"substrate": "LuNiSb", "film": "InTaO4", "fit": 1}, "method": "One abrupt interface between two stoichiometric slabs in vacuum, at 0 K, with the film strained to the substrate. Indices are on the axes of each space group's standard setting. Each crystal was relaxed beforehand in r²SCAN+rVV10 in VASP. The learned potential PET-MAD ranked its faces and endings, and with D3 chose the arrangement, and but for magnetic metals and some other magnets set the film's thinning and inner displacements and each slab's far face, which DFT holds as they are. r²SCAN+rVV10 in our DFT code (PAW, 480 eV, dipole correction) relaxed up to 6 Å on each side of the interface, and the same atoms of each slab alone, for up to three pairs of endings. The values are those of the pair with the highest work of separation less the cost of its two cuts, which is the potential's less what the bare slabs gain in DFT. Band edges are those of the unstrained bulk crystals in HSE06, plus any spin–orbit shift from r²SCAN in VASP, lined up by the atoms' potentials in each slab's middle, and followed to the interface along any field there.", "check_against_measurements": {"summary": "The valence offsets were compared with published measurements on 103 pairs, whatever face was measured, and the conduction offsets on 40, many of them derived from measured gaps. They were 0.91 and 0.93 eV off (root mean square). Half of the valence offsets were within 0.38 eV, but 19 missed by over 1 eV, and the worst by 3.9 eV. Sorted afterwards, those with a face that is said to be made neutral by a partly filled plane, or with a warning of a field, did no better than predicting no change, and those with a gap of over 6 eV were about 1.2 eV off. The work and the dipole are unchecked. About a fifth of the library was added after this comparison: most of its magnets, ordered alloys and semimetals, every crystal of over 24 atoms, and those with Pr, Nd or a noble gas.", "properties": {"valence offset": {"bar": "missed, with a mean error in a change of 0.92 eV, against a bar of 0.35 and 1.76 for predicting no change", "least_change_taken_as_resolved": "0.95 eV"}, "conduction offset": {"bar": "missed, with a mean error in a change of 0.70 eV, against a bar of 0.35 and 1.42 for predicting no change", "least_change_taken_as_resolved": "0.95 eV"}}}, "known_limit": "Where our DFT code holds a lanthanide's 4f shell in the core, it uses pslibrary's PAW files with an added f projector. That projector was set by agreement with VASP, so a repeat in VASP isn't wholly independent.", "warnings": ["The 4f electrons of Lu are held in the core, as for a trivalent atom, by pslibrary's PAW files with an added f projector that was set by agreement with VASP.", "Nothing tests how far the two crystals would react in time, or whether this interface could be grown. Other faces, endings or oxygen contents can give very different values."], "caution": "Some of these results are doubtful; see the notes after them.", "substrate": {"formula": "LuNiSb", "space_group": "F-43m", "lattice_lengths_A": [6.199, 6.199, 6.199], "face": "(110)", "cells_in_the_ending": 1, "outer_planes_before_relaxing": "LuNiSb, LuNiSb at 2.2 Å", "on_the_relaxed_bare_face": "each element's outermost atom lies at a depth of 0.0 Å for Sb, 0.1 Å for Lu and 0.3 Å for Ni", "hse06_gap_eV": 0.34, "r2scan_rvv10_gap_without_spin_orbit_coupling_eV": 0.32, "spin_orbit_coupling_included": true, "bare_ionisation_energy_eV": 3.82, "bare_electron_affinity_eV": 3.48}, "film": {"formula": "InTaO4", "space_group": "P2/c", "lattice_lengths_A": [4.837, 5.782, 5.162], "face": "(110)", "cells_in_the_ending": 1, "outer_planes_before_relaxing": "InTaO₂, O₂ at 0.8 Å, O₂ at 2.0 Å, InTaO₂ at 2.7 Å", "on_the_relaxed_bare_face": "each element's outermost atom lies at a depth of 0.0 Å for O, 0.6 Å for In and 0.7 Å for Ta", "note": "The lattice lengths are the unstrained crystal's, and the bare levels the strained film's.", "hse06_gap_eV": 5.36, "r2scan_rvv10_gap_without_spin_orbit_coupling_eV": 4.31, "spin_orbit_coupling_included": true, "bare_ionisation_energy_eV": 8.15, "bare_electron_affinity_eV": 2.79}, "fit": "2 cells of InTaO₄(110) on 3 of LuNiSb(110), with [1-10] along [1-1-2], in 81.5 Å² and 219 atoms; the film is strained by +4.2% and +0.5% in the plane and −2.0% along its normal", "values": {"valence_offset_eV": -4.34, "conduction_offset_eV": 0.67, "work_of_separation_J_per_m2": 2.03, "shortest_distance_across_A": 2.07, "interface_dipole_eV": -0.02, "alignment": "straddling (type I), with the lower conduction edge in LuNiSb and the higher valence edge in LuNiSb"}, "standard_errors": {}, "definitions": {"valence_offset_eV": "The film's valence edge less the substrate's.", "conduction_offset_eV": "The film's conduction edge less the substrate's.", "work_of_separation_J_per_m2": "The energy to part the interface into two relaxed slabs, with the film still strained.", "shortest_distance_across_A": "The shortest distance between an atom of the substrate and one of the film.", "interface_dipole_eV": "How far joining raises the film's levels against the substrate's, from where a common vacuum level puts them."}, "search": ["the learned potential PET-MAD, with D3's dispersion, relaxed 32 placings, and has a work of separation of 1.96 J/m² for this one", "LuNiSb ends, before relaxing and in one cell of its face, in LuNiSb, LuNiSb at 2.2 Å", "InTaO₄ ends, before relaxing and in one cell of its face, in InTaO₂, O₂ at 0.8 Å, O₂ at 2.0 Å, InTaO₂ at 2.7 Å"], "other_endings": [], "bonding": "shortest distance across 2.07 Å (O–Lu, the film's atom first); contacts within 1.17 times their covalent radii and 0.7 Å of both atoms' shortest: O–Lu 11.0 per nm² at 2.07–2.88 Å, O–Ni 2.5 per nm² at 2.14–2.20 Å, In–Ni 1.2 per nm² at 2.45 Å, Ta–Ni 1.2 per nm² at 2.66 Å, In–Sb 2.5 per nm² at 2.94–2.95 Å, Ta–Sb 1.2 per nm² at 3.12 Å", "structure": {"cell_A": [[4.383, 6.199, 0.0], [-8.766, 6.199, 0.0], [0.0, 0.0, 56.0]], "symbols": "Lu Ni Sb Lu Ni Sb Lu Ni Sb Lu Ni Sb Lu Ni Sb Lu Ni Sb Lu Ni Sb Lu Ni Sb Lu Ni Sb Lu Ni Sb Lu Ni Sb Lu Ni Sb Lu Ni Sb Lu Ni Sb Lu Ni Sb Lu Ni Sb Lu Ni Sb Lu Ni Sb Lu Ni Sb Lu Ni Sb Lu Ni Sb Lu Ni Sb Lu Ni Sb Lu Ni Sb Lu Ni Sb Lu Ni Sb Lu Ni Sb Lu Ni Sb Lu Ni Sb Lu Ni Sb Lu Ni Sb Lu Ni Sb Lu Ni Sb O O Ta In O O O O In Ta O O O O Ta In O O O O In Ta O O O O Ta In O O O O In Ta O O O O Ta In O O O O In Ta O O O O Ta In O O O O In Ta O O O O Ta In O O O O In Ta O O O O Ta In O O O O In Ta O O O O Ta In O O O O In Ta O O O O Ta In O O O O In Ta O O O O Ta In O O O O In Ta O O", "substrate_atoms": 99, "positions_from_the_learned_potential_A": [[-4.38, 6.21, 7.22], [-2.19, 10.8, 7.36], [-4.38, 9.32, 7.13], [-2.19, 9.29, 9.39], [-4.38, 7.73, 9.42], [-2.19, 6.21, 9.4], [-4.38, 6.19, 11.6], [-2.19, 10.85, 11.6], [-4.38, 9.29, 11.6], [-2.19, 9.3, 13.79], [-4.38, 7.75, 13.79], [-2.19, 6.2, 13.79], [-4.38, 12.4, 15.98], [-2.19, 10.85, 15.98], [-4.38, 9.3, 15.98], [-2.19, 9.3, 18.17], [-4.38, 7.75, 18.17], [-2.19, 6.2, 18.17], [-4.38, 6.2, 20.36], [-2.19, 10.85, 20.36], [-4.38, 9.3, 20.36], [-2.19, 9.3, 22.55], [-4.38, 7.75, 22.55], [-2.19, 6.2, 22.55], [-4.4, 6.18, 24.74], [-6.6, 4.67, 24.7], [-4.42, 9.29, 24.7], [-2.23, 9.28, 26.78], [-4.4, 7.67, 26.87], [-2.23, 6.22, 26.93], [-4.77, 6.4, 30.11], [-2.24, 10.82, 28.95], [-4.34, 9.29, 28.79], [0.0, 0.01, 7.22], [2.19, 4.6, 7.36], [-0.0, 3.12, 7.13], [-6.57, 9.29, 9.39], [-0.0, 1.53, 9.42], [-6.57, 6.21, 9.4], [-4.38, 12.39, 11.6], [2.19, 4.65, 11.6], [-0.0, 3.09, 11.6], [-6.57, 9.3, 13.79], [0.0, 1.55, 13.79], [-6.57, 6.2, 13.79], [-0.0, 6.2, 15.98], [2.19, 4.65, 15.98], [0.0, 3.1, 15.98], [-6.57, 9.3, 18.17], [0.0, 1.55, 18.17], [-6.57, 6.2, 18.17], [0.0, 0.0, 20.36], [2.19, 4.65, 20.36], [0.0, 3.1, 20.36], [-6.57, 9.3, 22.55], [-0.0, 1.55, 22.55], [-6.57, 6.2, 22.55], [-0.01, 0.02, 24.83], [2.19, 4.67, 24.74], [0.01, 3.1, 24.72], [2.16, 3.14, 26.91], [0.02, 1.55, 27.07], [-6.57, 6.25, 27.06], [0.23, 0.61, 30.28], [2.29, 4.6, 29.2], [0.02, 3.35, 29.06], [0.0, 6.21, 7.22], [-2.19, 4.6, 7.36], [-4.38, 3.12, 7.13], [-2.19, 3.09, 9.39], [-0.0, 7.73, 9.42], [2.19, 6.21, 9.4], [-0.0, 6.19, 11.6], [-2.19, 4.65, 11.6], [-0.0, 9.29, 11.6], [-2.19, 3.1, 13.79], [-0.0, 7.75, 13.79], [2.19, 6.2, 13.79], [-4.38, 6.2, 15.98], [-2.19, 4.65, 15.98], [-0.0, 9.3, 15.98], [-2.19, 3.1, 18.17], [-0.0, 7.75, 18.17], [2.19, 6.2, 18.17], [0.0, 6.2, 20.36], [-2.19, 4.65, 20.36], [-0.0, 9.3, 20.36], [-2.19, 3.1, 22.55], [0.0, 7.75, 22.55], [2.19, 6.2, 22.55], [0.03, 6.21, 24.8], [-2.17, 4.66, 24.72], [-4.36, 3.09, 24.72], [-2.13, 3.1, 26.9], [0.0, 7.76, 27.0], [2.23, 6.25, 27.15], [-0.1, 6.33, 29.46], [-2.25, 4.7, 28.96], [-4.43, 3.39, 28.83], [0.9, 4.03, 48.8], [2.53, 7.16, 48.87], [1.49, 5.73, 48.16], [-0.4, 2.42, 48.22], [-4.5, 9.53, 47.7], [-7.95, 7.09, 47.6], [2.43, 5.43, 46.57], [-1.12, 3.35, 46.48], [-5.29, 9.86, 45.83], [-7.43, 6.73, 45.87], [-3.39, 11.08, 45.66], [1.61, 2.68, 45.65], [-0.28, 1.22, 44.9], [0.33, 5.23, 44.87], [0.01, 3.37, 44.7], [2.2, 6.49, 44.65], [-6.28, 6.7, 44.1], [3.14, 4.66, 43.95], [0.7, 3.05, 42.96], [1.4, 7.18, 42.81], [-7.11, 7.38, 42.26], [-4.92, 10.47, 42.23], [-5.25, 8.62, 42.07], [-0.25, 0.22, 42.04], [2.26, 4.96, 41.25], [-1.51, 2.76, 41.22], [2.55, 7.11, 41.06], [0.35, 4.0, 41.02], [-3.78, 10.4, 40.48], [1.3, 2.13, 40.33], [3.23, 6.74, 39.32], [-0.46, 4.67, 39.18], [-4.59, 11.07, 38.63], [-6.78, 7.96, 38.59], [-7.11, 6.1, 38.43], [2.27, 3.91, 38.4], [0.4, 2.45, 37.61], [1.02, 6.45, 37.59], [0.69, 4.59, 37.43], [-1.51, 1.48, 37.39], [-5.64, 7.89, 36.84], [3.83, 5.82, 36.69], [1.29, 4.25, 35.63], [-2.3, 2.23, 35.55], [-6.49, 8.64, 35.03], [-4.24, 11.71, 34.96], [-4.63, 9.86, 34.79], [0.42, 1.43, 34.68], [2.93, 6.16, 33.98], [-0.99, 4.09, 33.69], [-1.17, 2.05, 33.61], [1.0, 5.3, 33.71], [-7.38, 5.23, 33.18], [1.87, 3.49, 32.93], [-0.51, 1.65, 31.98], [0.05, 5.76, 31.68], [-2.8, 10.41, 31.24], [-5.95, 9.42, 31.33], [-6.48, 7.59, 30.82], [3.26, 5.09, 30.89], [-3.49, 7.13, 48.8], [-1.85, 10.26, 48.87], [-2.89, 8.83, 48.16], [-4.79, 5.52, 48.22], [-0.12, 6.43, 47.7], [-3.57, 3.99, 47.6], [-1.95, 8.52, 46.57], [-5.5, 6.45, 46.48], [-0.9, 6.76, 45.83], [-3.05, 3.63, 45.87], [0.99, 7.98, 45.66], [-2.78, 5.78, 45.65], [-4.66, 4.32, 44.9], [-4.06, 8.33, 44.87], [-4.37, 6.47, 44.7], [-2.19, 9.59, 44.65], [-1.9, 3.6, 44.1], [-1.24, 7.75, 43.95], [-3.68, 6.15, 42.96], [-2.98, 10.28, 42.81], [-2.73, 4.28, 42.26], [-0.54, 7.37, 42.23], [-0.87, 5.52, 42.07], [-4.63, 3.32, 42.04], [-2.12, 8.06, 41.25], [-5.89, 5.86, 41.22], [-1.84, 10.21, 41.06], [-4.03, 7.1, 41.02], [0.61, 7.3, 40.48], [-3.08, 5.23, 40.33], [-1.16, 9.84, 39.32], [-4.84, 7.77, 39.18], [-0.21, 7.97, 38.63], [-2.4, 4.86, 38.59], [-2.73, 3.01, 38.43], [-2.11, 7.01, 38.4], [-3.98, 5.55, 37.61], [-3.37, 9.55, 37.59], [-3.7, 7.69, 37.43], [-5.89, 4.58, 37.39], [-1.25, 4.79, 36.84], [-0.56, 8.92, 36.69], [-2.99, 7.35, 35.69], [-6.68, 5.27, 35.53], [-2.09, 5.47, 35.11], [0.21, 8.54, 35.02], [-0.24, 6.69, 34.82], [-3.96, 4.45, 34.72], [-1.34, 9.21, 33.76], [-5.28, 7.16, 34.01], [-5.51, 5.31, 33.8], [-3.35, 8.35, 33.88], [1.27, 8.16, 33.25], [-2.55, 6.43, 33.2], [-4.85, 5.21, 32.01], [-4.21, 8.93, 32.02], [0.03, 8.9, 31.67], [-1.8, 5.31, 31.9], [-2.48, 3.69, 31.48], [-2.37, 6.26, 30.33]], "relaxed_positions_A": [[-4.38, 6.21, 7.22], [-2.19, 10.8, 7.36], [-4.38, 9.32, 7.13], [-2.19, 9.29, 9.39], [-4.38, 7.73, 9.42], [-2.19, 6.21, 9.4], [-4.38, 6.19, 11.6], [-2.19, 10.85, 11.6], [-4.38, 9.29, 11.6], [-2.19, 9.3, 13.79], [-4.38, 7.75, 13.79], [-2.19, 6.2, 13.79], [-4.38, 12.4, 15.98], [-2.19, 10.85, 15.98], [-4.38, 9.3, 15.98], [-2.19, 9.3, 18.17], [-4.38, 7.75, 18.17], [-2.19, 6.2, 18.17], [-4.38, 6.2, 20.36], [-2.19, 10.85, 20.36], [-4.38, 9.3, 20.36], [-2.19, 9.3, 22.55], [-4.38, 7.75, 22.55], [-2.19, 6.2, 22.55], [-4.38, 6.17, 24.75], [-6.58, 4.65, 24.71], [-4.4, 9.28, 24.7], [-2.2, 9.25, 26.79], [-4.38, 7.69, 26.87], [-2.17, 6.22, 26.92], [-4.91, 6.41, 30.17], [-2.21, 10.8, 28.93], [-4.38, 9.32, 28.84], [0.0, 0.01, 7.22], [2.19, 4.6, 7.36], [-0.0, 3.12, 7.13], [-6.57, 9.29, 9.39], [-0.0, 1.53, 9.42], [-6.57, 6.21, 9.4], [-4.38, 12.39, 11.6], [2.19, 4.65, 11.6], [-0.0, 3.09, 11.6], [-6.57, 9.3, 13.79], [0.0, 1.55, 13.79], [-6.57, 6.2, 13.79], [0.0, 6.2, 15.98], [2.19, 4.65, 15.98], [0.0, 3.1, 15.98], [-6.57, 9.3, 18.17], [0.0, 1.55, 18.17], [-6.57, 6.2, 18.17], [0.0, 0.0, 20.36], [2.19, 4.65, 20.36], [0.0, 3.1, 20.36], [-6.57, 9.3, 22.55], [0.0, 1.55, 22.55], [-6.57, 6.2, 22.55], [-0.0, -0.0, 24.8], [2.2, 4.65, 24.75], [0.02, 3.1, 24.71], [2.16, 3.08, 26.9], [0.03, 1.53, 27.03], [-6.56, 6.2, 26.99], [0.4, 0.2, 31.37], [2.17, 4.51, 29.19], [-0.0, 3.21, 29.07], [0.0, 6.21, 7.22], [-2.19, 4.6, 7.36], [-4.38, 3.12, 7.13], [-2.19, 3.09, 9.39], [-0.0, 7.73, 9.42], [2.19, 6.21, 9.4], [-0.0, 6.19, 11.6], [-2.19, 4.65, 11.6], [-0.0, 9.29, 11.6], [-2.19, 3.1, 13.79], [0.0, 7.75, 13.79], [2.19, 6.2, 13.79], [-4.38, 6.2, 15.98], [-2.19, 4.65, 15.98], [0.0, 9.3, 15.98], [-2.19, 3.1, 18.17], [0.0, 7.75, 18.17], [2.19, 6.2, 18.17], [0.0, 6.2, 20.36], [-2.19, 4.65, 20.36], [0.0, 9.3, 20.36], [-2.19, 3.1, 22.55], [0.0, 7.75, 22.55], [2.19, 6.2, 22.55], [0.04, 6.2, 24.78], [-2.15, 4.66, 24.72], [-4.35, 3.09, 24.71], [-2.1, 3.08, 26.87], [0.03, 7.74, 26.96], [2.24, 6.19, 27.08], [0.05, 6.24, 29.41], [-2.07, 4.71, 28.96], [-4.32, 3.45, 28.74], [0.74, 4.19, 48.91], [2.38, 7.32, 48.98], [1.34, 5.89, 48.27], [-0.56, 2.58, 48.33], [-4.65, 9.69, 47.81], [-8.11, 7.25, 47.71], [2.28, 5.59, 46.68], [-1.27, 3.52, 46.59], [-5.44, 10.03, 45.94], [-7.59, 6.9, 45.98], [-3.55, 11.24, 45.77], [1.45, 2.85, 45.76], [-0.44, 1.38, 45.01], [0.17, 5.39, 44.97], [-0.15, 3.53, 44.8], [2.04, 6.65, 44.76], [-6.43, 6.86, 44.21], [2.99, 4.82, 44.06], [0.55, 3.21, 43.07], [1.25, 7.34, 42.92], [-7.26, 7.55, 42.37], [-5.07, 10.64, 42.34], [-5.4, 8.78, 42.17], [-0.4, 0.38, 42.15], [2.11, 5.12, 41.36], [-1.66, 2.93, 41.33], [2.39, 7.27, 41.17], [0.2, 4.16, 41.13], [-3.93, 10.56, 40.58], [1.15, 2.29, 40.44], [3.07, 6.9, 39.43], [-0.62, 4.83, 39.29], [-4.74, 11.23, 38.74], [-6.93, 8.12, 38.7], [-7.26, 6.27, 38.54], [2.12, 4.07, 38.51], [0.25, 2.61, 37.72], [0.86, 6.61, 37.7], [0.53, 4.76, 37.53], [-1.66, 1.65, 37.5], [-5.79, 8.05, 36.95], [3.67, 5.98, 36.8], [1.16, 4.42, 35.76], [-2.45, 2.42, 35.68], [-6.63, 8.8, 35.09], [-4.37, 11.87, 35.07], [-4.76, 10.02, 34.9], [0.24, 1.62, 34.87], [2.81, 6.3, 34.07], [-1.05, 4.24, 33.86], [-1.31, 2.28, 33.79], [0.88, 5.46, 33.78], [-7.6, 5.6, 33.23], [1.73, 3.58, 33.06], [-0.61, 1.82, 32.18], [-0.05, 5.86, 31.69], [-2.42, 9.56, 31.04], [-6.05, 9.45, 31.47], [-6.54, 7.6, 30.98], [3.09, 5.1, 31.03], [-3.64, 7.29, 48.91], [-2.0, 10.42, 48.98], [-3.05, 8.99, 48.27], [-4.94, 5.68, 48.33], [-0.27, 6.59, 47.81], [-3.72, 4.15, 47.71], [-2.1, 8.69, 46.68], [-5.66, 6.61, 46.59], [-1.06, 6.93, 45.94], [-3.2, 3.8, 45.98], [0.84, 8.14, 45.77], [-2.93, 5.95, 45.76], [-4.82, 4.48, 45.01], [-4.21, 8.49, 44.97], [-4.53, 6.63, 44.8], [-2.34, 9.75, 44.76], [-2.05, 3.76, 44.21], [-1.39, 7.92, 44.06], [-3.83, 6.31, 43.07], [-3.14, 10.44, 42.92], [-2.88, 4.45, 42.37], [-0.69, 7.54, 42.34], [-1.02, 5.68, 42.17], [-4.79, 3.48, 42.15], [-2.28, 8.22, 41.36], [-6.04, 6.03, 41.33], [-1.99, 10.37, 41.17], [-4.18, 7.26, 41.13], [0.45, 7.47, 40.58], [-3.23, 5.39, 40.44], [-1.31, 10.0, 39.43], [-5.0, 7.93, 39.29], [-0.36, 8.13, 38.74], [-2.55, 5.02, 38.7], [-2.88, 3.17, 38.54], [-2.26, 7.17, 38.51], [-4.14, 5.71, 37.72], [-3.52, 9.71, 37.7], [-3.85, 7.86, 37.53], [-6.04, 4.75, 37.5], [-1.41, 4.95, 36.95], [-0.71, 9.08, 36.8], [-3.14, 7.49, 35.83], [-6.85, 5.44, 35.65], [-2.21, 5.63, 35.17], [0.02, 8.73, 35.09], [-0.38, 6.86, 34.93], [-4.07, 4.63, 34.8], [-1.58, 9.46, 34.07], [-5.41, 7.27, 34.17], [-5.67, 5.43, 33.84], [-3.5, 8.46, 33.98], [1.14, 8.28, 33.39], [-2.62, 6.6, 33.26], [-4.98, 5.44, 32.11], [-4.34, 9.02, 32.14], [0.18, 8.71, 31.52], [-1.94, 5.51, 31.88], [-2.55, 3.83, 31.69], [-2.67, 6.32, 30.35]], "largest_force_eV_per_A": 0.152}, "notes_on_the_results": {"warnings": ["The joined cell has next to no gap in r²SCAN, so the offsets depend on how the states there are filled.", "The joined cell has rearranged, moving an atom of Lu in LuNiSb by 2.3 Å and an atom of In in InTaO₄ by 3.3 Å, and another search could end elsewhere.", "The crystals have begun to react or mix, and the values include that. These atoms have lost at least half of their shortest bonds to their own crystal, and are bonded to the other: 2 Lu of LuNiSb (from Ni to O), 1 In of InTaO₄ (from O to Ni), 2 O of InTaO₄ (from In to Ni) and 1 In of InTaO₄ (from O to Sb).", "Relaxation hadn't settled in the joined cell (0.15 eV/Å)."]}, "run_times": ["structure search with the learned potential PET-MAD and D3 (219 atoms): 612 s on 16 vCPUs (AMD EPYC).", "r²SCAN+rVV10 potentials and edges of a bulk crystal in our DFT code (3 atoms): 5 s on 16 vCPUs (AMD EPYC).", "HSE06 band edges of a bulk crystal in our DFT code (3 atoms): 75 s on 16 vCPUs (AMD EPYC).", "r²SCAN+rVV10 potentials and edges of a bulk crystal in our DFT code (12 atoms): 5 s on 16 vCPUs (AMD EPYC).", "HSE06 band edges of a bulk crystal in our DFT code (12 atoms): 8 s on 16 vCPUs (AMD EPYC).", "r²SCAN+rVV10 relaxation of a slab in our DFT code, 4 runs (99 to 219 atoms): 812 to 18,602 s each on 16 vCPUs (AMD EPYC, Intel Xeon).", "r²SCAN+rVV10 single point of a slab in our DFT code (219 atoms): 2,502 s on 60 vCPUs (Intel Xeon).", "r²SCAN+rVV10 single point of a slab in our DFT code (99 atoms): 567 s on 16 vCPUs (AMD EPYC).", "r²SCAN+rVV10 relaxation of a slab in our DFT code (120 atoms): 129 s on 16 vCPUs (Intel Xeon).", "r²SCAN+rVV10 single point of a slab in our DFT code (120 atoms): 114 s on 16 vCPUs (Intel Xeon)."]}